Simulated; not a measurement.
{"formula": "K2Pd3NpS6", "space_group": "Fmmm", "property": "Bader charges", "method": {"name": "r²SCAN, with Bader's analysis of the density", "program": "our DFT code", "known_error": "In our tests on over 100 crystals, our DFT code's and VASP's mean charges of an element differed by 0.01 e in the median, and by about 0.3 e at most, in perchlorates, where our DFT code's match a calculation with all the electrons."}, "notes": ["Sites are numbered by element in the order of the structure's list, and are given only where an element's atoms differ by 0.05 e or more.", "A Bader charge is not an oxidation state: in a salt it's usually smaller, and in an alloy it also counts how the atoms share the space.", "Our own script averages the atoms' charges, and gives any maximum of the density on a bond between two like atoms of a non-metal or metalloid to those atoms.", "The values leave out spin–orbit coupling.", "The remaining notes are on the crystal's structure and ground state.", "A partly filled 5f shell has several states in r²SCAN, and a calculation can end in one that is up to 0.1 eV per atom above the lowest, with another gap and another ranking of the magnetic orders.", "The ground state's moments on neptunium are the spins alone, without the orbital moments that spin–orbit coupling brings. The real moments on neptunium, and their order, may be quite different, or they may vanish.", "r²SCAN puts the filled 5f levels of neptunium too high and the empty ones too low, so the real gap may be much wider than r²SCAN's.", "r²SCAN can choose the wrong magnetic order, or give one to a crystal that really has none."], "structure": {"cell": {"a": 9.733, "b": 14.165, "c": 16.772}, "sites": [["K", "8f", 0.25, 0.25, 0.25], ["K", "8h", 0, 0.2071, 0], ["Pd", "8g", 0.3281, 0, 0], ["Pd", "16n", 0.1619, 0, 0.1562], ["Np", "8i", 0, 0, 0.3277], ["S", "16m", 0, 0.1155, 0.1961], ["S", "32p", 0.1881, 0.1136, 0.3986]], "relaxed_in": "r²SCAN", "starting_structure": "a guess, made by putting other elements into another crystal's structure, and relaxing or resizing it with learned potentials"}, "values": {"mean_charges_e": {"K": 0.86, "Pd": 0.28, "Np": 1.98, "S": -0.76}, "charges_of_unlike_sites_e": {"S1": -0.8, "S2": -0.74}, "mean_basin_volumes_Å3": {"K": 22.0, "Pd": 19.5, "Np": 18.6, "S": 27.8}}, "ground_state": {"method": "r²SCAN", "program": "our DFT code", "energy_above_hull_meV_per_atom": 0, "magnetic_order": "antiferromagnetic"}, "run_times": {"this_property": ["Our DFT code, r²SCAN single point with Bader charges (24 atoms, 72 k-points, spin-polarised): 1.8 min on 16 vCPUs (Intel Xeon)."]}}